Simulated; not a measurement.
{"material": "Pnnm CrB₄(001) on F-43m BP(110)", "family": "metals on semiconductors and insulators", "design": {"substrate": "BP", "film": "CrB4", "fit": 1}, "method": "One abrupt interface between two stoichiometric slabs in vacuum, at 0 K, with the film strained to the substrate. Indices are on the axes of each space group's standard setting. Each crystal was relaxed beforehand in r²SCAN+rVV10 in VASP. The learned potential PET-MAD ranked its faces and endings, and with D3 chose the arrangement, and but for magnetic metals and some other magnets set the film's thinning and inner displacements and each slab's far face, which DFT holds as they are. r²SCAN+rVV10 in our DFT code (PAW, 480 eV, dipole correction) relaxed up to 6 Å on each side of the interface, and the same atoms of each slab alone, for up to three pairs of endings. The values are those of the pair with the highest work of separation less the cost of its two cuts, which is the potential's less what the bare slabs gain in DFT. Band edges are those of the unstrained bulk crystals in HSE06, plus any spin–orbit shift from r²SCAN in VASP, lined up by the atoms' potentials in each slab's middle, and followed to the interface along any field there.", "check_against_measurements": {"summary": "The barriers were compared with published measurements on 249 pairs, whatever face was measured and with a pair's two barriers related by its measured gap, and were 0.45 eV off for electrons and 0.53 for holes (root mean square), with the largest misses on wide gaps. Their differences between two substrates under one metal beat predicting none, though for electrons only narrowly without the gaps of over 5 eV, but those between two metals on one substrate didn't: they were 0.44 eV off against 0.38, though 70% of those measured at 0.2 eV or more had the right sign. The works were compared with those of 62 pairs, mostly from liquid drops on ceramics or glass and then raised by 28% (the median by which the solid metals' calculated surface energies exceed their liquids' measured surface tensions), and were 0.76 J/m² too high on average, most of all on nitrides, SiC and diamond, and their differences were worse than predicting none (1.04 against 0.54 J/m²). The dipole is unchecked. Where two metals' barriers were calculated to differ by 0.65 eV or more, the measured difference was typically a third of that, so a ranking of metals is the calculation's, and may not hold in real contacts. The 25 electron barriers that were calculated at 0.6 eV or less, with 1.5 eV or more for holes, were 0.5 eV too low on average. About a fifth of the library was added after this comparison: most of its magnets, ordered alloys and semimetals, every crystal of over 24 atoms, and those with Pr, Nd or a noble gas. Eleven electron barriers with those metals, seven of them Cr's, were then 0.77 eV off, or 0.43 without Cr on BN, which was 2.2 eV too low. Three more were stopped unfinished.", "properties": {"electron barrier": {"bar": "missed, with an error in a change of substrate of 0.63 eV, against a bar of 0.40 and 1.31 for predicting no change", "least_change_taken_as_resolved": "0.65 eV"}, "hole barrier": {"bar": "missed, with an error in a change of substrate of 0.80 eV, against a bar of 0.40 and 1.71 for predicting no change", "least_change_taken_as_resolved": "0.8 eV"}}, "failed": {"a barrier's change between two metals on one substrate": "an error of 0.44 eV, against a bar of 0.40 and 0.38 for predicting no change", "work of separation": "an error in a change of 1.04 J/m², against a bar of 0.45 and 0.54 for predicting no change"}}, "known_limit": "Against measurements of liquid metals on crystals with a gap, this method's works of separation did worse than predicting no change. They are those of ideal, clean faces, and can be many times the measured ones, above all on diamond, SiC and nitrides. Our DFT code often warns that a k-mesh, which is shifted off Γ, lacks the crystal's symmetry. For 107 bulk crystals with that warning, the HSE06 gaps were within 0.1 eV of VASP's. Its effect on the slabs is untested.", "warnings": ["Nothing tests how far the two crystals would react in time, or whether this interface could be grown. Other faces, endings or oxygen contents can give very different values."], "caution": "Some of these results are doubtful; see the notes after them.", "substrate": {"formula": "BP", "space_group": "F-43m", "lattice_lengths_A": [4.527, 4.527, 4.527], "face": "(110)", "cells_in_the_ending": 1, "outer_planes_before_relaxing": "BP, BP at 1.6 Å", "on_the_relaxed_bare_face": "each element's outermost atom lies at a depth of 0.0 Å for P and 0.5 Å for B", "hse06_gap_eV": 1.95, "r2scan_rvv10_gap_without_spin_orbit_coupling_eV": 1.38, "spin_orbit_coupling_included": false, "bare_ionisation_energy_eV": 6.09, "bare_electron_affinity_eV": 4.14}, "film": {"formula": "CrB4", "space_group": "Pnnm", "lattice_lengths_A": [4.706, 5.452, 2.845], "face": "(001)", "cells_in_the_ending": 1, "outer_planes_before_relaxing": "CrB₄, CrB₄ at 1.4 Å, CrB₄ at 2.8 Å", "on_the_relaxed_bare_face": "each element's outermost atom lies at a depth of 0.0 Å for B and 0.1 Å for Cr", "note": "The lattice lengths are the unstrained crystal's, and the bare levels the strained film's.", "bare_work_function_eV": 4.94}, "fit": "3 cells of CrB₄(001) on 5 of BP(110), with [100] along [001], in 72.5 Å² and 245 atoms; the film is strained by −2.1% and −3.8% in the plane and +2.2% along its normal", "values": {"electron_barrier_eV": 1.57, "hole_barrier_eV": 0.38, "work_of_separation_J_per_m2": 3.78, "shortest_distance_across_A": 1.76, "interface_dipole_eV": -0.76}, "standard_errors": {"electron_barrier_eV": 0.2, "hole_barrier_eV": 0.2, "interface_dipole_eV": 0.2}, "definitions": {"electron_barrier_eV": "The substrate's conduction edge less the Fermi level.", "hole_barrier_eV": "The Fermi level less the substrate's valence edge.", "work_of_separation_J_per_m2": "The energy to part the interface into two relaxed slabs, with the film still strained.", "shortest_distance_across_A": "The shortest distance between an atom of the substrate and one of the film.", "interface_dipole_eV": "How far joining raises the film's levels against the substrate's, from where a common vacuum level puts them.", "standard_errors": "Rough allowances for tied endings, a field in a slab, charge in r²SCAN's bands or a semimetal's gap on the k-mesh. They aren't statistical, and leave out the method's own error."}, "search": ["the learned potential PET-MAD, with D3's dispersion, relaxed 32 placings, and has a work of separation of 3.90 J/m² for this one", "BP ends, before relaxing and in one cell of its face, in BP, BP at 1.6 Å", "CrB₄ ends, before relaxing and in one cell of its face, in CrB₄, CrB₄ at 1.4 Å, CrB₄ at 2.8 Å"], "other_endings": [], "bonding": "shortest distance across 1.76 Å (B–B, the film's atom first); contacts within 1.17 times their covalent radii and 0.7 Å of both atoms' shortest: B–B 6.9 per nm² at 1.76–1.94 Å, B–P 5.5 per nm² at 1.96–2.22 Å, Cr–B 2.8 per nm² at 2.32–2.34 Å, Cr–P 2.8 per nm² at 2.41–2.66 Å", "structure": {"cell_A": [[0.0, 4.527, 0.0], [-16.005, 0.0, 0.0], [0.0, 0.0, 44.8]], "symbols": "B P B P B P B P B P B P B P B P B P B P B P B P B P B P B P B P B P B P B P B P B P B P B P B P B P B P B P B P B P B P B P B P B P B P B P B P B P B P B P B P B P B P B P B P B P B P B P B P B P B P B P B P B P B P B P B P B P B P B P B P B P B P B P B P B P B P B P B P B P B P Cr B B B B Cr B B B B Cr B B B B Cr B B B B Cr B B B B Cr B B B B Cr B B B B Cr B B B B Cr B B B B Cr B B B B Cr B B B B Cr B B B B Cr B B B B Cr B B B B Cr B B B B Cr B B B B Cr B B B B Cr B B B B Cr B B B B Cr B B B B Cr B B B B", "substrate_atoms": 140, "positions_from_the_learned_potential_A": [[-11.2, 2.03, 7.3], [-12.8, 1.09, 6.83], [-12.8, 0.0, 8.54], [-11.2, 3.43, 8.57], [-11.2, 2.26, 10.18], [-12.8, 1.13, 10.16], [-12.8, 0.0, 11.77], [-11.2, 3.4, 11.77], [-11.2, 2.26, 13.37], [-12.8, 1.13, 13.37], [-12.8, 0.0, 14.97], [-11.2, 3.4, 14.97], [-11.2, 2.26, 16.57], [-12.8, 1.13, 16.57], [-12.8, 0.0, 18.17], [-11.2, 3.4, 18.17], [-11.2, 2.26, 19.77], [-12.8, 1.13, 19.77], [-12.8, 0.0, 21.37], [-11.2, 3.4, 21.37], [-11.21, 2.26, 22.96], [-12.81, 1.13, 22.98], [-12.81, 4.52, 24.58], [-11.21, 3.39, 24.55], [-11.21, 2.23, 26.11], [-12.8, 1.12, 26.19], [-12.72, 0.03, 27.82], [-11.18, 3.36, 27.67], [-8.0, 2.03, 7.3], [-9.6, 1.09, 6.83], [-9.6, 0.0, 8.54], [-8.0, 3.43, 8.57], [-8.0, 2.26, 10.18], [-9.6, 1.13, 10.16], [-9.6, 0.0, 11.77], [-8.0, 3.4, 11.77], [-8.0, 2.26, 13.37], [-9.6, 1.13, 13.37], [-9.6, 0.0, 14.97], [-8.0, 3.4, 14.97], [-8.0, 2.26, 16.57], [-9.6, 1.13, 16.57], [-9.6, 0.0, 18.17], [-8.0, 3.4, 18.17], [-8.0, 2.26, 19.77], [-9.6, 1.13, 19.77], [-9.6, 0.0, 21.37], [-8.0, 3.4, 21.37], [-8.0, 2.26, 22.96], [-9.6, 1.13, 22.96], [-9.61, 4.52, 24.55], [-8.01, 3.39, 24.56], [-8.02, 2.25, 26.13], [-9.6, 1.11, 26.15], [-9.6, 0.01, 27.75], [-8.04, 3.33, 27.76], [-4.8, 2.03, 7.3], [-6.4, 1.09, 6.83], [-6.4, 0.0, 8.54], [-4.8, 3.43, 8.57], [-4.8, 2.26, 10.18], [-6.4, 1.13, 10.16], [-6.4, 0.0, 11.77], [-4.8, 3.4, 11.77], [-4.8, 2.26, 13.37], [-6.4, 1.13, 13.37], [-6.4, 0.0, 14.97], [-4.8, 3.4, 14.97], [-4.8, 2.26, 16.57], [-6.4, 1.13, 16.57], [-6.4, 0.0, 18.17], [-4.8, 3.4, 18.17], [-4.8, 2.26, 19.77], [-6.4, 1.13, 19.77], [-6.4, 0.0, 21.37], [-4.8, 3.4, 21.37], [-4.8, 2.26, 22.97], [-6.4, 1.13, 22.97], [-6.41, 0.0, 24.57], [-4.81, 3.4, 24.57], [-4.81, 2.26, 26.16], [-6.42, 1.14, 26.19], [-6.48, 4.51, 27.77], [-4.79, 3.48, 27.68], [-1.6, 2.03, 7.3], [-3.2, 1.09, 6.83], [-3.2, 0.0, 8.54], [-1.6, 3.43, 8.57], [-1.6, 2.26, 10.18], [-3.2, 1.13, 10.16], [-3.2, 0.0, 11.77], [-1.6, 3.4, 11.77], [-1.6, 2.26, 13.37], [-3.2, 1.13, 13.37], [-3.2, 0.0, 14.97], [-1.6, 3.4, 14.97], [-1.6, 2.26, 16.57], [-3.2, 1.13, 16.57], [-3.2, 0.0, 18.17], [-1.6, 3.4, 18.17], [-1.6, 2.26, 19.77], [-3.2, 1.13, 19.77], [-3.2, 0.0, 21.37], [-1.6, 3.4, 21.37], [-1.6, 2.27, 22.98], [-3.2, 1.14, 22.98], [-3.2, 0.0, 24.57], [-1.6, 3.41, 24.57], [-1.6, 2.27, 26.16], [-3.19, 1.16, 26.17], [-3.22, 0.11, 27.8], [-1.67, 3.34, 27.8], [-14.4, 2.03, 7.3], [-16.0, 1.09, 6.83], [-16.01, 0.0, 8.54], [-14.4, 3.43, 8.57], [-14.4, 2.26, 10.18], [-16.0, 1.13, 10.16], [0.0, 0.0, 11.77], [-14.4, 3.4, 11.77], [-14.4, 2.26, 13.37], [0.0, 1.13, 13.37], [0.0, 0.0, 14.97], [-14.4, 3.4, 14.97], [-14.4, 2.26, 16.57], [0.0, 1.13, 16.57], [0.0, 0.0, 18.17], [-14.4, 3.4, 18.17], [-14.4, 2.26, 19.77], [0.0, 1.13, 19.77], [0.0, 0.0, 21.37], [-14.4, 3.4, 21.37], [-14.41, 2.26, 22.97], [-16.0, 1.13, 22.98], [-16.0, 0.01, 24.6], [-14.41, 3.39, 24.58], [-14.4, 2.25, 26.18], [-0.01, 1.14, 26.22], [-16.0, 0.03, 27.84], [-14.35, 3.41, 27.77], [-13.29, 1.62, 37.95], [-9.98, 0.97, 37.91], [-11.25, 2.26, 37.9], [-11.58, 0.62, 37.97], [-9.66, 2.61, 37.97], [-10.62, 3.88, 36.6], [-8.65, 3.17, 36.67], [-12.6, 0.06, 36.67], [-12.32, 2.83, 36.64], [-8.92, 0.41, 36.64], [-13.29, 1.62, 35.19], [-9.94, 0.89, 35.19], [-11.31, 2.34, 35.19], [-11.61, 0.56, 35.19], [-9.64, 2.68, 35.18], [-10.62, 3.88, 33.75], [-8.64, 3.15, 33.75], [-12.6, 0.08, 33.75], [-12.3, 2.81, 33.75], [-8.94, 0.42, 33.75], [-13.29, 1.61, 32.31], [-9.92, 0.88, 32.3], [-11.33, 2.35, 32.3], [-11.6, 0.56, 32.3], [-9.65, 2.67, 32.32], [-10.62, 3.87, 30.91], [-8.65, 3.16, 30.86], [-12.58, 0.09, 30.83], [-12.32, 2.81, 30.79], [-8.95, 0.44, 30.81], [-13.33, 1.6, 29.45], [-9.95, 0.85, 29.31], [-11.25, 2.33, 29.35], [-11.67, 0.57, 29.39], [-9.64, 2.52, 29.66], [-7.95, 1.62, 37.95], [-4.65, 0.97, 37.91], [-5.92, 2.26, 37.9], [-6.25, 0.62, 37.97], [-4.33, 2.61, 37.97], [-5.29, 3.88, 36.6], [-3.31, 3.17, 36.67], [-7.26, 0.06, 36.67], [-6.99, 2.83, 36.64], [-3.59, 0.41, 36.64], [-7.96, 1.62, 35.19], [-4.6, 0.89, 35.19], [-5.97, 2.34, 35.19], [-6.27, 0.56, 35.19], [-4.3, 2.68, 35.18], [-5.29, 3.88, 33.75], [-3.31, 3.15, 33.75], [-7.27, 0.08, 33.75], [-6.97, 2.81, 33.75], [-3.61, 0.42, 33.75], [-7.96, 1.62, 32.33], [-4.59, 0.89, 32.33], [-5.98, 2.35, 32.33], [-6.27, 0.57, 32.31], [-4.3, 2.67, 32.31], [-5.28, 3.89, 30.96], [-3.33, 3.14, 30.81], [-7.25, 0.11, 30.84], [-7.0, 2.86, 30.87], [-3.56, 0.4, 30.88], [-7.89, 1.65, 29.43], [-4.56, 0.95, 29.6], [-5.94, 2.25, 29.67], [-6.19, 0.56, 29.4], [-4.38, 2.66, 29.39], [-2.62, 1.62, 37.95], [-15.32, 0.97, 37.91], [-0.58, 2.26, 37.9], [-0.91, 0.62, 37.97], [-15.0, 2.61, 37.97], [-15.96, 3.88, 36.6], [-13.98, 3.17, 36.67], [-1.93, 0.06, 36.67], [-1.65, 2.83, 36.64], [-14.26, 0.41, 36.64], [-2.62, 1.62, 35.19], [-15.27, 0.89, 35.19], [-0.64, 2.34, 35.19], [-0.94, 0.56, 35.19], [-14.97, 2.68, 35.18], [-15.96, 3.88, 33.75], [-13.98, 3.15, 33.75], [-1.93, 0.08, 33.75], [-1.63, 2.81, 33.75], [-14.28, 0.42, 33.75], [-2.62, 1.62, 32.34], [-15.26, 0.88, 32.32], [-0.65, 2.35, 32.33], [-0.93, 0.57, 32.32], [-14.98, 2.66, 32.32], [-15.96, 3.88, 30.96], [-14.0, 3.14, 30.86], [-1.9, 0.11, 30.82], [-1.66, 2.84, 30.89], [-14.26, 0.4, 30.82], [-2.61, 1.62, 29.44], [-15.32, 0.92, 29.45], [-0.66, 2.33, 29.58], [-0.88, 0.59, 29.42], [-15.02, 2.66, 29.49]], "relaxed_positions_A": [[-11.2, 2.03, 7.3], [-12.8, 1.09, 6.83], [-12.8, 0.0, 8.54], [-11.2, 3.43, 8.57], [-11.2, 2.26, 10.18], [-12.8, 1.13, 10.16], [-12.8, 0.0, 11.77], [-11.2, 3.4, 11.77], [-11.2, 2.26, 13.37], [-12.8, 1.13, 13.37], [-12.8, 0.0, 14.97], [-11.2, 3.4, 14.97], [-11.2, 2.26, 16.57], [-12.8, 1.13, 16.57], [-12.8, 0.0, 18.17], [-11.2, 3.4, 18.17], [-11.2, 2.26, 19.77], [-12.8, 1.13, 19.77], [-12.8, 0.0, 21.37], [-11.2, 3.4, 21.37], [-11.21, 2.26, 22.96], [-12.81, 1.13, 22.98], [-12.81, 4.52, 24.59], [-11.21, 3.39, 24.56], [-11.21, 2.24, 26.13], [-12.8, 1.13, 26.2], [-12.73, 0.05, 27.86], [-11.2, 3.37, 27.69], [-8.0, 2.03, 7.3], [-9.6, 1.09, 6.83], [-9.6, 0.0, 8.54], [-8.0, 3.43, 8.57], [-8.0, 2.26, 10.18], [-9.6, 1.13, 10.16], [-9.6, 0.0, 11.77], [-8.0, 3.4, 11.77], [-8.0, 2.26, 13.37], [-9.6, 1.13, 13.37], [-9.6, 0.0, 14.97], [-8.0, 3.4, 14.97], [-8.0, 2.26, 16.57], [-9.6, 1.13, 16.57], [-9.6, 0.0, 18.17], [-8.0, 3.4, 18.17], [-8.0, 2.26, 19.77], [-9.6, 1.13, 19.77], [-9.6, 0.0, 21.37], [-8.0, 3.4, 21.37], [-8.0, 2.26, 22.97], [-9.6, 1.13, 22.97], [-9.61, 4.52, 24.56], [-8.0, 3.39, 24.57], [-8.02, 2.24, 26.14], [-9.6, 1.11, 26.16], [-9.59, -0.0, 27.77], [-8.03, 3.32, 27.77], [-4.8, 2.03, 7.3], [-6.4, 1.09, 6.83], [-6.4, 0.0, 8.54], [-4.8, 3.43, 8.57], [-4.8, 2.26, 10.18], [-6.4, 1.13, 10.16], [-6.4, 0.0, 11.77], [-4.8, 3.4, 11.77], [-4.8, 2.26, 13.37], [-6.4, 1.13, 13.37], [-6.4, 0.0, 14.97], [-4.8, 3.4, 14.97], [-4.8, 2.26, 16.57], [-6.4, 1.13, 16.57], [-6.4, 0.0, 18.17], [-4.8, 3.4, 18.17], [-4.8, 2.26, 19.77], [-6.4, 1.13, 19.77], [-6.4, 0.0, 21.37], [-4.8, 3.4, 21.37], [-4.8, 2.26, 22.97], [-6.4, 1.13, 22.98], [-6.4, -0.0, 24.58], [-4.8, 3.39, 24.57], [-4.8, 2.25, 26.16], [-6.42, 1.12, 26.19], [-6.47, 4.49, 27.77], [-4.79, 3.44, 27.69], [-1.6, 2.03, 7.3], [-3.2, 1.09, 6.83], [-3.2, 0.0, 8.54], [-1.6, 3.43, 8.57], [-1.6, 2.26, 10.18], [-3.2, 1.13, 10.16], [-3.2, 0.0, 11.77], [-1.6, 3.4, 11.77], [-1.6, 2.26, 13.37], [-3.2, 1.13, 13.37], [-3.2, 0.0, 14.97], [-1.6, 3.4, 14.97], [-1.6, 2.26, 16.57], [-3.2, 1.13, 16.57], [-3.2, 0.0, 18.17], [-1.6, 3.4, 18.17], [-1.6, 2.26, 19.77], [-3.2, 1.13, 19.77], [-3.2, 0.0, 21.37], [-1.6, 3.4, 21.37], [-1.6, 2.27, 22.98], [-3.2, 1.13, 22.98], [-3.2, 0.0, 24.59], [-1.59, 3.41, 24.59], [-1.6, 2.28, 26.19], [-3.19, 1.15, 26.2], [-3.24, 0.11, 27.86], [-1.65, 3.37, 27.83], [-14.4, 2.03, 7.3], [-16.0, 1.09, 6.83], [-16.01, 0.0, 8.54], [-14.4, 3.43, 8.57], [-14.4, 2.26, 10.18], [-16.0, 1.13, 10.16], [0.0, 0.0, 11.77], [-14.4, 3.4, 11.77], [-14.4, 2.26, 13.37], [0.0, 1.13, 13.37], [0.0, 0.0, 14.97], [-14.4, 3.4, 14.97], [-14.4, 2.26, 16.57], [0.0, 1.13, 16.57], [0.0, 0.0, 18.17], [-14.4, 3.4, 18.17], [-14.4, 2.26, 19.77], [0.0, 1.13, 19.77], [0.0, 0.0, 21.37], [-14.4, 3.4, 21.37], [-14.4, 2.27, 22.98], [-16.0, 1.13, 22.99], [-16.0, 0.01, 24.6], [-14.41, 3.39, 24.59], [-14.39, 2.26, 26.2], [-0.0, 1.15, 26.21], [-15.99, 0.04, 27.83], [-14.35, 3.43, 27.78], [-13.29, 1.61, 37.96], [-9.98, 0.96, 37.92], [-11.26, 2.25, 37.92], [-11.58, 0.61, 37.99], [-9.66, 2.61, 37.99], [-10.62, 3.87, 36.61], [-8.65, 3.17, 36.69], [-12.6, 0.05, 36.69], [-12.32, 2.82, 36.65], [-8.92, 0.4, 36.65], [-13.29, 1.61, 35.21], [-9.94, 0.89, 35.2], [-11.31, 2.33, 35.2], [-11.61, 0.55, 35.2], [-9.64, 2.67, 35.2], [-10.62, 3.87, 33.77], [-8.64, 3.15, 33.77], [-12.6, 0.07, 33.77], [-12.3, 2.81, 33.77], [-8.94, 0.41, 33.77], [-13.29, 1.6, 32.34], [-9.93, 0.88, 32.31], [-11.32, 2.34, 32.31], [-11.61, 0.55, 32.32], [-9.65, 2.66, 32.33], [-10.63, 3.87, 30.95], [-8.65, 3.16, 30.89], [-12.59, 0.06, 30.87], [-12.32, 2.8, 30.8], [-8.95, 0.42, 30.83], [-13.32, 1.58, 29.5], [-9.95, 0.8, 29.33], [-11.28, 2.34, 29.37], [-11.67, 0.55, 29.4], [-9.66, 2.51, 29.67], [-7.95, 1.61, 37.96], [-4.65, 0.96, 37.92], [-5.92, 2.25, 37.92], [-6.25, 0.61, 37.99], [-4.33, 2.61, 37.99], [-5.29, 3.87, 36.61], [-3.31, 3.17, 36.69], [-7.26, 0.05, 36.69], [-6.99, 2.82, 36.65], [-3.59, 0.4, 36.65], [-7.96, 1.61, 35.21], [-4.6, 0.89, 35.2], [-5.97, 2.33, 35.2], [-6.27, 0.55, 35.2], [-4.3, 2.67, 35.2], [-5.29, 3.87, 33.77], [-3.31, 3.15, 33.77], [-7.27, 0.07, 33.77], [-6.97, 2.81, 33.77], [-3.61, 0.41, 33.77], [-7.96, 1.61, 32.34], [-4.6, 0.89, 32.34], [-5.97, 2.33, 32.34], [-6.27, 0.56, 32.32], [-4.3, 2.66, 32.32], [-5.28, 3.87, 30.97], [-3.32, 3.12, 30.83], [-7.25, 0.1, 30.85], [-7.0, 2.87, 30.9], [-3.57, 0.37, 30.92], [-7.91, 1.65, 29.5], [-4.46, 0.83, 29.49], [-5.96, 2.29, 29.68], [-6.18, 0.57, 29.4], [-4.38, 2.61, 29.41], [-2.62, 1.61, 37.96], [-15.32, 0.96, 37.92], [-0.58, 2.25, 37.92], [-0.91, 0.61, 37.99], [-15.0, 2.61, 37.99], [-15.96, 3.87, 36.61], [-13.98, 3.17, 36.69], [-1.93, 0.05, 36.69], [-1.65, 2.82, 36.65], [-14.26, 0.4, 36.65], [-2.62, 1.61, 35.21], [-15.27, 0.89, 35.2], [-0.64, 2.33, 35.2], [-0.94, 0.55, 35.2], [-14.97, 2.67, 35.2], [-15.96, 3.87, 33.77], [-13.98, 3.15, 33.77], [-1.93, 0.07, 33.77], [-1.63, 2.81, 33.77], [-14.28, 0.41, 33.77], [-2.62, 1.61, 32.35], [-15.26, 0.88, 32.32], [-0.64, 2.33, 32.34], [-0.93, 0.56, 32.32], [-14.97, 2.66, 32.33], [-15.96, 3.87, 30.98], [-14.0, 3.13, 30.88], [-1.91, 0.08, 30.84], [-1.64, 2.83, 30.92], [-14.27, 0.39, 30.83], [-2.62, 1.6, 29.54], [-15.32, 0.88, 29.43], [-0.68, 2.34, 29.54], [-0.89, 0.59, 29.42], [-15.01, 2.63, 29.49]], "largest_force_eV_per_A": 0.032}, "notes_on_the_results": {"warnings": ["The Fermi level has reached r²SCAN's own valence band, whose carriers hold it back, so the barriers are less sure. The edges are read just behind the relaxed atoms."]}, "run_times": ["structure search with the learned potential PET-MAD and D3 (245 atoms): 797 s on 16 vCPUs (AMD EPYC).", "r²SCAN+rVV10 potentials and edges of a bulk crystal in our DFT code (2 atoms): 6 s on 16 vCPUs (Intel Xeon).", "HSE06 band edges of a bulk crystal in our DFT code (2 atoms): 7 s on 16 vCPUs (Intel Xeon).", "r²SCAN+rVV10 relaxation of a slab in our DFT code, 3 runs (105 to 245 atoms): 110 to 1,255 s each on 16 vCPUs (Intel Xeon).", "r²SCAN+rVV10 single point of a slab in our DFT code, 3 runs (105 to 245 atoms): 103 to 501 s each on 16 vCPUs (Intel Xeon)."]}